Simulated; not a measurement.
{"material": "I4₁md NbP(001) on Cmce Bi₂TeO₆(010)", "family": "metals on semiconductors and insulators", "design": {"substrate": "Bi2TeO6", "film": "NbP", "fit": 1}, "method": "One abrupt interface between two stoichiometric slabs in vacuum, at 0 K, with the film strained to the substrate. The bulk runs that line the slabs up are on that build too, but HSE06's edges are from an earlier one, and keep the places that they have there against the middle of r²SCAN+rVV10's gap. Indices are on the axes of each space group's standard setting. Each crystal was relaxed beforehand in r²SCAN+rVV10 in VASP. The learned potential PET-MAD ranked its faces and endings, and with D3 chose the arrangement, and but for magnetic metals and some other magnets set the film's thinning and inner displacements and each slab's far face, which DFT holds as they are. On earlier builds of our DFT code (PAW, 480 eV, dipole correction), r²SCAN+rVV10 first relaxed up to 6 Å on each side of the interface, and the same atoms of each slab alone, for up to three pairs of endings. The reported pair is the one that then had the highest work of separation less the cost of its two cuts, which is the potential's less what the bare slabs gain in DFT. The (001) of NbP is cut with its metal outermost. Wherever its bare slab's outer plane isn't yet wholly of P, the method starts that slab again with its outer bilayer slid and turned over, so that each Nb lies over an atom of P in the next bilayer, and each P over one of Nb. The film is then joined to the substrate again. PET-MAD, with D3, tries 48 placings of the two relaxed slabs as rigid bodies, though not with the film mirrored, which would differ here, and r²SCAN+rVV10 relaxes the best. That cell ends 1.12 J/m² above the first, so the first is reported. In the reported joined cell, NbP's outer plane is still wholly of Nb. The other bare slab is the search's own, and may not be its lowest. Band edges are those of the unstrained bulk crystals in HSE06, plus any spin–orbit shift, lined up by the atoms' potentials in each slab's middle, and followed to the interface along any field there. The spin–orbit shifts of Bi₂TeO₆ are HSE06's own, on that build. They're how far the whole zone's edges move, against the mean potential, when the coupling is turned on.", "check_against_measurements": {"summary": "The barriers were compared with published measurements on 249 pairs, whatever face was measured and with a pair's two barriers related by its measured gap, and were 0.45 eV off for electrons and 0.53 for holes (root mean square), with the largest misses on wide gaps. Their differences between two substrates under one metal beat predicting none, though for electrons only narrowly without the gaps of over 5 eV, but those between two metals on one substrate didn't: they were 0.44 eV off against 0.38, though 70% of those measured at 0.2 eV or more had the right sign. The works were compared with those of 62 pairs, mostly from liquid drops on ceramics or glass and then raised by 28% (the median by which the solid metals' calculated surface energies exceed their liquids' measured surface tensions), and were 0.76 J/m² too high on average, most of all on nitrides, SiC and diamond, and their differences were worse than predicting none (1.04 against 0.54 J/m²). The dipole is unchecked. Where two metals' barriers were calculated to differ by 0.65 eV or more, the measured difference was typically a third of that, so a ranking of metals is the calculation's, and may not hold in real contacts. The 25 electron barriers that were calculated at 0.6 eV or less, with 1.5 eV or more for holes, were 0.5 eV too low on average. About a fifth of the library was added after this comparison: most of its magnets, ordered alloys and semimetals, every crystal of over 24 atoms, and those with Pr, Nd or a noble gas. Eleven electron barriers with those metals, seven of them Cr's, were then 0.77 eV off, or 0.43 without Cr on BN, which was 2.2 eV too low. Three more were stopped unfinished.", "properties": {"electron barrier": {"bar": "missed, with an error in a change of substrate of 0.63 eV, against a bar of 0.40 and 1.31 for predicting no change", "least_change_taken_as_resolved": "0.65 eV"}, "hole barrier": {"bar": "missed, with an error in a change of substrate of 0.80 eV, against a bar of 0.40 and 1.71 for predicting no change", "least_change_taken_as_resolved": "0.8 eV"}}, "failed": {"a barrier's change between two metals on one substrate": "an error of 0.44 eV, against a bar of 0.40 and 0.38 for predicting no change", "work of separation": "an error in a change of 1.04 J/m², against a bar of 0.45 and 0.54 for predicting no change"}}, "known_limit": "Against measurements of liquid metals on crystals with a gap, this method's works of separation did worse than predicting no change. They are those of ideal, clean faces, and can be many times the measured ones, above all on diamond, SiC and nitrides. Our DFT code often warns that a k-mesh, which is shifted off Γ, lacks the crystal's symmetry. For 107 bulk crystals with that warning, the HSE06 gaps were within 0.1 eV of VASP's. Its effect on the slabs is untested.", "warnings": ["Nothing tests how far the two crystals would react in time, or whether this interface could be grown. Other faces, endings or oxygen contents can give very different values."], "caution": "Some of these results are doubtful; see the notes after them.", "substrate": {"formula": "Bi2TeO6", "space_group": "Cmce", "lattice_lengths_A": [5.362, 16.491, 5.373], "face": "(010)", "cells_in_the_ending": 1, "outer_planes_before_relaxing": "O₂, Bi₂ at 1.3 Å, O₂ at 2.3 Å (the cut goes through a plane of O₄, and leaves it partly filled, with O₂)", "on_the_relaxed_bare_face": "each element's outermost atom lies at a depth of 0.0 Å for O, 0.8 Å for Bi and 4.2 Å for Te", "hse06_gap_eV": 2.93, "r2scan_rvv10_gap_without_spin_orbit_coupling_eV": 2.15, "spin_orbit_coupling_included": true, "bare_ionisation_energy_eV": 7.34, "bare_electron_affinity_eV": 4.41}, "film": {"formula": "NbP", "space_group": "I4_1md", "lattice_lengths_A": [3.334, 3.334, 11.399], "face": "(001)", "cells_in_the_ending": 1, "outer_planes_before_relaxing": "Nb, P at 0.9 Å, Nb at 2.8 Å", "on_the_relaxed_bare_face": "each element's outermost atom lies at a depth of 0.0 Å for P and 0.8 Å for Nb", "note": "The lattice lengths are the unstrained crystal's, and the bare levels the strained film's.", "bare_work_function_eV": 4.59}, "fit": "5 cells of NbP(001) on 2 of Bi₂TeO₆(010), with [120] along [10-1], in 57.6 Å² and 158 atoms; the film is strained by +1.9% and +1.7% in the plane and −1.6% along its normal", "values": {"electron_barrier_eV": 0.28, "hole_barrier_eV": 2.64, "work_of_separation_J_per_m2": 2.04, "shortest_distance_across_A": 1.97, "interface_dipole_eV": -0.1}, "standard_errors": {}, "definitions": {"electron_barrier_eV": "The substrate's conduction edge less the Fermi level.", "hole_barrier_eV": "The Fermi level less the substrate's valence edge.", "work_of_separation_J_per_m2": "The energy to part the interface into two relaxed slabs, with the film still strained.", "shortest_distance_across_A": "The shortest distance between an atom of the substrate and one of the film.", "interface_dipole_eV": "How far joining raises the film's levels against the substrate's, from where a common vacuum level puts them."}, "search": ["the learned potential PET-MAD, with D3's dispersion, relaxed 32 placings, and has a work of separation of 3.28 J/m² for this one, against its own bare slabs", "Bi₂TeO₆ ends, before relaxing and in one cell of its face, in O₂, Bi₂ at 1.3 Å, O₂ at 2.3 Å (the cut goes through a plane of O₄, and leaves it partly filled, with O₂)", "NbP ends, before relaxing and in one cell of its face, in Nb, P at 0.9 Å, Nb at 2.8 Å"], "other_endings": [], "bonding": "shortest distance across 1.97 Å (Nb–O, the film's atom first); contacts within 1.17 times their covalent radii and 0.7 Å of both atoms' shortest: Nb–O 13.9 per nm² at 1.97–2.29 Å", "structure": {"cell_A": [[5.362, 5.373, 0.0], [-5.362, 5.373, 0.0], [0.0, 0.0, 51.84]], "symbols": "O O Bi Bi O O O O Te Te O O O O Bi Bi O O O O Bi Bi O O O O Te Te O O O O Bi Bi O O O O Bi Bi O O O O Te Te O O O O Bi Bi O O O O Bi Bi O O O O Te Te O O O O Bi Bi O O O O Bi Bi O O O O Te Te O O O O Bi Bi O O O O Bi Bi O O O O Te Te O O O O Bi Bi O O P Nb P Nb P Nb P Nb P Nb P Nb P Nb P Nb P Nb P Nb P Nb P Nb P Nb P Nb P Nb P Nb P Nb P Nb P Nb P Nb P Nb P Nb P Nb P Nb P Nb", "substrate_atoms": 108, "positions_from_the_learned_potential_A": [[-1.41, 7.09, 6.7], [-4.09, 6.35, 6.7], [-2.46, 5.68, 7.75], [0.22, 2.38, 7.76], [-2.83, 7.49, 9.03], [-0.15, 5.94, 9.03], [-1.14, 9.15, 10.34], [1.54, 4.29, 10.34], [2.64, 2.68, 10.84], [-0.04, 5.38, 10.84], [1.06, 1.59, 11.3], [-1.62, 6.47, 11.3], [2.68, 3.08, 12.67], [-0.0, 10.35, 12.67], [2.68, 5.32, 13.69], [-0.0, 8.11, 13.69], [1.34, 4.03, 14.95], [4.02, 4.03, 14.95], [-4.02, 6.72, 14.99], [-1.34, 6.72, 14.99], [0.0, 0.05, 16.26], [-2.68, 8.01, 16.26], [-0.0, 7.67, 17.27], [-2.68, 5.77, 17.27], [1.34, 4.03, 18.65], [-1.34, 9.4, 18.65], [-0.0, 8.06, 19.1], [-2.68, 5.37, 19.1], [-1.34, 6.72, 19.54], [1.34, 1.34, 19.54], [-0.0, 8.45, 20.92], [2.68, 4.98, 20.92], [-0.0, 10.69, 21.93], [2.68, 2.74, 21.93], [4.02, 4.03, 23.2], [1.34, 4.03, 23.2], [-1.34, 6.72, 23.24], [-4.02, 6.72, 23.24], [-2.68, 5.43, 24.51], [0.0, 2.63, 24.51], [-2.68, 7.67, 25.52], [-0.0, 5.77, 25.52], [3.64, 4.36, 27.23], [1.03, 3.73, 27.04], [-2.73, 7.98, 27.38], [5.34, 5.37, 27.35], [-3.77, 6.36, 27.81], [-1.1, 6.99, 27.79], [2.48, 2.98, 29.27], [-0.04, 4.96, 29.27], [2.95, 5.04, 29.7], [0.38, 6.87, 30.84], [1.15, 3.53, 31.67], [3.62, 4.58, 31.72], [-1.41, 1.72, 6.7], [1.27, 6.35, 6.7], [2.91, 5.68, 7.75], [0.22, 7.75, 7.76], [2.53, 7.49, 9.03], [-0.15, 0.56, 9.03], [-1.14, 3.77, 10.34], [-3.82, 4.29, 10.34], [2.64, 8.05, 10.84], [5.32, 5.38, 10.84], [1.06, 6.96, 11.3], [3.74, 6.47, 11.3], [-2.68, 3.08, 12.67], [-0.0, 4.98, 12.67], [-2.68, 5.32, 13.69], [-0.0, 2.74, 13.69], [1.34, 9.4, 14.95], [-1.34, 4.03, 14.95], [1.34, 6.72, 14.99], [-1.34, 1.34, 14.99], [0.0, 5.43, 16.26], [2.68, 8.01, 16.26], [-0.0, 2.29, 17.27], [2.68, 5.77, 17.27], [-4.02, 4.03, 18.65], [-1.34, 4.03, 18.65], [-0.0, 2.69, 19.1], [2.68, 5.37, 19.1], [4.02, 6.72, 19.54], [1.34, 6.72, 19.54], [-0.0, 3.08, 20.92], [-2.68, 4.98, 20.92], [-0.0, 5.32, 21.93], [-2.68, 2.74, 21.93], [-1.34, 4.03, 23.2], [1.34, 9.4, 23.2], [-1.34, 1.34, 23.24], [1.34, 6.72, 23.24], [2.68, 5.43, 24.51], [0.0, 8.01, 24.51], [2.68, 7.67, 25.52], [-0.0, 0.39, 25.52], [-1.62, 4.29, 26.96], [1.0, 9.12, 27.02], [2.64, 8.08, 27.37], [-0.05, 5.38, 27.35], [1.58, 6.43, 27.79], [-1.11, 1.61, 27.83], [-2.7, 3.18, 29.22], [-0.17, 10.38, 29.3], [-3.59, 5.5, 30.56], [-0.62, 3.04, 30.28], [1.2, 9.0, 31.7], [-1.71, 4.55, 31.61], [0.8, 7.27, 45.14], [1.88, 5.12, 44.29], [1.34, 8.89, 42.36], [2.41, 6.74, 41.42], [-0.28, 9.43, 39.55], [0.8, 7.28, 38.64], [-0.81, 7.84, 36.75], [0.27, 5.69, 35.86], [0.78, 7.22, 33.94], [1.82, 5.01, 32.97], [4.02, 6.2, 45.14], [-0.27, 9.42, 44.29], [-0.81, 2.44, 42.36], [0.27, 0.29, 41.42], [-2.42, 2.98, 39.55], [4.01, 6.2, 38.64], [2.4, 6.73, 36.76], [3.48, 4.61, 35.8], [3.99, 6.32, 33.9], [-0.33, 9.49, 33.0], [-0.27, 4.05, 45.14], [0.8, 1.9, 44.29], [0.26, 5.66, 42.36], [1.34, 3.51, 41.42], [-1.35, 6.2, 39.55], [-0.28, 4.05, 38.64], [-1.89, 4.59, 36.76], [-0.83, 2.42, 35.87], [-0.3, 4.04, 34.08], [0.81, 2.02, 33.07], [2.95, 2.97, 45.14], [-1.34, 6.2, 44.29], [3.48, 4.59, 42.36], [-0.81, 7.81, 41.42], [1.87, 5.13, 39.55], [2.94, 2.98, 38.64], [1.34, 3.53, 36.75], [-2.96, 6.74, 35.86], [-2.37, 8.26, 33.97], [-1.33, 6.07, 33.1], [-3.49, 5.12, 45.14], [-2.41, 2.97, 44.29], [-2.95, 6.74, 42.36], [-1.88, 4.59, 41.42], [0.8, 1.9, 39.55], [-3.49, 5.13, 38.64], [0.25, 0.27, 36.75], [1.33, 8.88, 35.83], [-3.56, 5.2, 34.01], [-2.46, 3.09, 33.04]], "relaxed_positions_A": [[-1.41, 7.09, 6.7], [-4.09, 6.35, 6.7], [-2.46, 5.68, 7.75], [0.22, 2.38, 7.76], [-2.83, 7.49, 9.03], [-0.15, 5.94, 9.03], [-1.14, 9.15, 10.34], [1.54, 4.29, 10.34], [2.64, 2.68, 10.84], [-0.04, 5.38, 10.84], [1.06, 1.59, 11.3], [-1.62, 6.47, 11.3], [2.68, 3.08, 12.67], [0.0, 10.35, 12.67], [2.68, 5.32, 13.69], [0.0, 8.11, 13.69], [1.34, 4.03, 14.95], [4.02, 4.03, 14.95], [-4.02, 6.72, 14.99], [-1.34, 6.72, 14.99], [0.0, 0.05, 16.26], [-2.68, 8.01, 16.26], [0.0, 7.67, 17.27], [-2.68, 5.77, 17.27], [1.34, 4.03, 18.65], [-1.34, 9.4, 18.65], [0.0, 8.06, 19.1], [-2.68, 5.37, 19.1], [-1.34, 6.72, 19.54], [1.34, 1.34, 19.54], [0.0, 8.45, 20.92], [2.68, 4.98, 20.92], [0.0, 10.69, 21.93], [2.68, 2.74, 21.93], [4.02, 4.03, 23.2], [1.34, 4.03, 23.2], [-1.34, 6.72, 23.24], [-4.02, 6.72, 23.24], [-2.68, 5.43, 24.51], [0.0, 2.63, 24.51], [-2.68, 7.67, 25.52], [0.0, 5.77, 25.52], [3.67, 4.32, 27.1], [1.06, 3.76, 26.99], [-2.73, 8.01, 27.35], [5.36, 5.37, 27.36], [-3.77, 6.4, 27.73], [-1.1, 7.01, 27.74], [2.5, 3.0, 29.22], [-0.03, 5.02, 29.21], [3.03, 5.08, 29.73], [0.42, 7.04, 30.77], [1.16, 3.65, 31.63], [3.66, 4.6, 31.71], [-1.41, 1.72, 6.7], [1.27, 6.35, 6.7], [2.91, 5.68, 7.75], [0.22, 7.75, 7.76], [2.53, 7.49, 9.03], [-0.15, 0.56, 9.03], [-1.14, 3.77, 10.34], [-3.82, 4.29, 10.34], [2.64, 8.05, 10.84], [5.32, 5.38, 10.84], [1.06, 6.96, 11.3], [3.74, 6.47, 11.3], [-2.68, 3.08, 12.67], [0.0, 4.98, 12.67], [-2.68, 5.32, 13.69], [0.0, 2.74, 13.69], [1.34, 9.4, 14.95], [-1.34, 4.03, 14.95], [1.34, 6.72, 14.99], [-1.34, 1.34, 14.99], [0.0, 5.43, 16.26], [2.68, 8.01, 16.26], [0.0, 2.29, 17.27], [2.68, 5.77, 17.27], [-4.02, 4.03, 18.65], [-1.34, 4.03, 18.65], [0.0, 2.69, 19.1], [2.68, 5.37, 19.1], [4.02, 6.72, 19.54], [1.34, 6.72, 19.54], [0.0, 3.08, 20.92], [-2.68, 4.98, 20.92], [0.0, 5.32, 21.93], [-2.68, 2.74, 21.93], [-1.34, 4.03, 23.2], [1.34, 9.4, 23.2], [-1.34, 1.34, 23.24], [1.34, 6.72, 23.24], [2.68, 5.43, 24.51], [0.0, 8.01, 24.51], [2.68, 7.67, 25.52], [0.0, 0.39, 25.52], [-1.6, 4.28, 26.92], [1.05, 9.15, 26.94], [2.65, 8.08, 27.36], [-0.04, 5.4, 27.35], [1.59, 6.44, 27.73], [-1.11, 1.59, 27.78], [-2.7, 3.13, 29.17], [-0.17, 10.33, 29.19], [-3.16, 6.15, 30.69], [-0.62, 3.11, 30.35], [1.19, 8.96, 31.82], [-1.74, 4.53, 31.62], [0.81, 7.32, 45.2], [1.89, 5.17, 44.36], [1.35, 8.94, 42.43], [2.42, 6.79, 41.49], [-0.27, 9.48, 39.62], [0.81, 7.33, 38.7], [-0.8, 7.88, 36.82], [0.27, 5.71, 35.92], [0.79, 7.23, 34.01], [1.82, 5.09, 32.98], [4.03, 6.25, 45.2], [-0.26, 9.47, 44.36], [-0.8, 2.49, 42.43], [0.28, 0.34, 41.49], [-2.41, 3.03, 39.62], [4.02, 6.25, 38.7], [2.41, 6.78, 36.82], [3.49, 4.65, 35.85], [4.02, 6.36, 33.93], [-0.29, 9.5, 33.0], [-0.26, 4.1, 45.2], [0.81, 1.95, 44.36], [0.27, 5.71, 42.43], [1.35, 3.56, 41.49], [-1.34, 6.25, 39.62], [-0.27, 4.1, 38.7], [-1.89, 4.63, 36.83], [-0.82, 2.47, 35.9], [-0.28, 4.1, 34.09], [0.85, 2.08, 33.05], [2.96, 3.02, 45.2], [-1.33, 6.25, 44.36], [3.49, 4.64, 42.43], [-0.8, 7.86, 41.49], [1.88, 5.18, 39.62], [2.95, 3.03, 38.7], [1.35, 3.56, 36.82], [-2.94, 6.79, 35.9], [-2.35, 8.31, 34.02], [-1.32, 6.12, 33.11], [-3.48, 5.17, 45.2], [-2.4, 3.02, 44.36], [-2.94, 6.79, 42.43], [-1.87, 4.64, 41.49], [0.81, 1.95, 39.62], [-3.48, 5.18, 38.7], [0.26, 0.32, 36.81], [1.34, 8.93, 35.88], [-3.55, 5.26, 34.05], [-2.47, 3.12, 33.05]], "largest_force_eV_per_A": 0.118}, "notes_on_the_results": {"warnings": ["The slab of Bi₂TeO₆ carries a field, by which its levels are put 0.19 eV lower at the interface than in its middle. The values are less sure for that.", "Bi₂TeO₆'s bare levels, and so the dipole, are those of its partly filled plane, and may be far from a real surface's. So may the line-up, where the crystals hardly bond.", "The joined cell has rearranged, moving an atom of Bi in Bi₂TeO₆ by 1.3 Å, and another search could end elsewhere.", "The crystals have begun to react or mix, and the values include that. These atoms have lost at least half of their shortest bonds to their own crystal, and are bonded to the other: 3 O of Bi₂TeO₆ (from Bi to Nb).", "Alone, the slab of Bi₂TeO₆ has rearranged, moving an atom of O by 2.2 Å. Its bare levels are that slab's, and the work is measured against it.", "Alone, the slab of NbP has rearranged, moving an atom of Nb by 2.0 Å. Its bare levels are that slab's, and the work is measured against it.", "The new slab is one more start, and not a search of the face's reconstructions, and the second joined cell is one more placing. A lower joined cell would have a higher work, and could have another line-up and dipole. The comparison with measurements had each search's own bare slabs and joined cell, so it doesn't test a work that is found this way.", "The comparison with measurements had no search of the whole zone, and took every spin–orbit shift from r²SCAN, so it doesn't test how the edges of Bi₂TeO₆ are found here."]}, "run_times": ["structure search with the learned potential PET-MAD and D3 (158 atoms): 885 s on 16 vCPUs (AMD EPYC).", "r²SCAN+rVV10 potentials and edges of a bulk crystal in our DFT code (18 atoms): 8 s on 16 vCPUs (AMD EPYC).", "HSE06 band edges of a bulk crystal in our DFT code (18 atoms): 26 s on 16 vCPUs (Intel Xeon).", "r²SCAN+rVV10 relaxation of a slab in our DFT code, 3 runs (50 to 158 atoms): 40 to 1,267 s each on 16 vCPUs (AMD EPYC, Intel Xeon).", "r²SCAN+rVV10 single point of a slab in our DFT code, 3 runs (50 to 158 atoms): 15 to 290 s each on 16 vCPUs (AMD EPYC).", "r²SCAN+rVV10 single point of a slab in our DFT code, 3 runs (108 to 158 atoms): 82 to 645 s each on 16 vCPUs (AMD EPYC, Intel Xeon).", "r²SCAN+rVV10 single point of a slab in our DFT code, 2 runs (50 atoms): 25 to 86 s each on 8 vCPUs (AMD EPYC, Intel Xeon).", "potentials and band edges of a bulk crystal in our DFT code, in r²SCAN+rVV10 (18 atoms): 21 s on 16 vCPUs (Intel Xeon).", "r²SCAN+rVV10 relaxation of a slab in our DFT code (50 atoms): 84 s on 8 vCPUs (AMD EPYC).", "search of a film's placings with the learned potential PET-MAD and D3 (158 atoms): 84 s on 16 vCPUs (Intel Xeon).", "r²SCAN+rVV10 relaxation of a slab in our DFT code (158 atoms): 468 s on 16 vCPUs (Intel Xeon).", "HSE06 band edges of Bi₂TeO₆, at listed points and over the zone, in our DFT code (18 atoms): 26 s on 16 vCPUs (AMD EPYC).", "HSE06 band edges of Bi₂TeO₆ over the zone, without and with spin–orbit coupling, each started from r²SCAN, in our DFT code (18 atoms): 142 s on 16 vCPUs (Intel Xeon)."]}